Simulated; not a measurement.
{"material": "P4₂/mnm IrO₂(100) on I4mm BaSrTi₂O₆(100) [perovskite (110)]", "family": "metals on semiconductors and insulators", "design": {"substrate": "BaSrTi2O6", "film": "IrO2", "fit": 1}, "method": "One abrupt interface between two stoichiometric slabs in vacuum, at 0 K, with the film strained to the substrate. Indices are on the axes of each space group's standard setting. Each crystal was relaxed beforehand in r²SCAN+rVV10 in VASP. The learned potential PET-MAD ranked its faces and endings, and with D3 chose the arrangement, and but for magnetic metals and some other magnets set the film's thinning and inner displacements and each slab's far face, which DFT holds as they are. r²SCAN+rVV10 in our DFT code (PAW, 480 eV, dipole correction) relaxed up to 6 Å on each side of the interface, and the same atoms of each slab alone, for up to three pairs of endings. The values are those of the pair with the highest work of separation less the cost of its two cuts, which is the potential's less what the bare slabs gain in DFT. Band edges are those of the unstrained bulk crystals in HSE06, plus any spin–orbit shift from r²SCAN in VASP, lined up by the atoms' potentials in each slab's middle, and followed to the interface along any field there.", "check_against_measurements": {"summary": "The barriers were compared with published measurements on 249 pairs, whatever face was measured and with a pair's two barriers related by its measured gap, and were 0.45 eV off for electrons and 0.53 for holes (root mean square), with the largest misses on wide gaps. Their differences between two substrates under one metal beat predicting none, though for electrons only narrowly without the gaps of over 5 eV, but those between two metals on one substrate didn't: they were 0.44 eV off against 0.38, though 70% of those measured at 0.2 eV or more had the right sign. The works were compared with those of 62 pairs, mostly from liquid drops on ceramics or glass and then raised by 28% (the median by which the solid metals' calculated surface energies exceed their liquids' measured surface tensions), and were 0.76 J/m² too high on average, most of all on nitrides, SiC and diamond, and their differences were worse than predicting none (1.04 against 0.54 J/m²). The dipole is unchecked. Where two metals' barriers were calculated to differ by 0.65 eV or more, the measured difference was typically a third of that, so a ranking of metals is the calculation's, and may not hold in real contacts. The 25 electron barriers that were calculated at 0.6 eV or less, with 1.5 eV or more for holes, were 0.5 eV too low on average. About a fifth of the library was added after this comparison: most of its magnets, ordered alloys and semimetals, every crystal of over 24 atoms, and those with Pr, Nd or a noble gas. Eleven electron barriers with those metals, seven of them Cr's, were then 0.77 eV off, or 0.43 without Cr on BN, which was 2.2 eV too low. Three more were stopped unfinished.", "properties": {"electron barrier": {"bar": "missed, with an error in a change of substrate of 0.63 eV, against a bar of 0.40 and 1.31 for predicting no change", "least_change_taken_as_resolved": "0.65 eV"}, "hole barrier": {"bar": "missed, with an error in a change of substrate of 0.80 eV, against a bar of 0.40 and 1.71 for predicting no change", "least_change_taken_as_resolved": "0.8 eV"}}, "failed": {"a barrier's change between two metals on one substrate": "an error of 0.44 eV, against a bar of 0.40 and 0.38 for predicting no change", "work of separation": "an error in a change of 1.04 J/m², against a bar of 0.45 and 0.54 for predicting no change"}}, "known_limit": "Against measurements of liquid metals on crystals with a gap, this method's works of separation did worse than predicting no change. They are those of ideal, clean faces, and can be many times the measured ones, above all on diamond, SiC and nitrides. Our DFT code often warns that a k-mesh, which is shifted off Γ, lacks the crystal's symmetry. For 107 bulk crystals with that warning, the HSE06 gaps were within 0.1 eV of VASP's. Its effect on the slabs is untested.", "warnings": ["BaSrTi₂O₆ is a small ordered cell, which stands for a crystal whose mixed atoms are usually disordered. Its gap and band edges may differ from a random one's by a few tenths of an eV.", "Nothing tests how far the two crystals would react in time, or whether this interface could be grown. Other faces, endings or oxygen contents can give very different values."], "caution": "Some of these results are doubtful; see the notes after them.", "substrate": {"formula": "BaSrTi2O6", "space_group": "I4mm", "lattice_lengths_A": [5.577, 5.577, 7.928], "face": "(100)", "cells_in_the_ending": 1, "outer_planes_before_relaxing": "O₂, BaSrTi₂O₂ at 1.4 Å, O₄ at 2.8 Å (the cut goes through a plane of O₄, and leaves it partly filled, with O₂)", "on_the_relaxed_bare_face": "each element's outermost atom lies at a depth of 0.0 Å for O, 0.9 Å for Ba, 1.1 Å for Sr and 1.2 Å for Ti", "hse06_gap_eV": 3.31, "r2scan_rvv10_gap_without_spin_orbit_coupling_eV": 2.23, "spin_orbit_coupling_included": true, "bare_ionisation_energy_eV": 7.02, "bare_electron_affinity_eV": 3.72}, "film": {"formula": "IrO2", "space_group": "P4_2/mnm", "lattice_lengths_A": [4.47, 4.47, 3.159], "face": "(100)", "cells_in_the_ending": 1, "outer_planes_before_relaxing": "O, Ir at 0.9 Å, O at 1.7 Å, O at 2.2 Å", "on_the_relaxed_bare_face": "each element's outermost atom lies at a depth of 0.0 Å for O and 0.9 Å for Ir", "note": "The lattice lengths are the unstrained crystal's, and the bare levels the strained film's.", "bare_work_function_eV": 6.27}, "fit": "3 cells of IrO₂(100) on 1 of BaSrTi₂O₆(100), with [01-1] along [010], in 44.2 Å² and 124 atoms; the film is strained by +2.4% and +1.9% in the plane and −2.8% along its normal", "values": {"electron_barrier_eV": 0.87, "hole_barrier_eV": 2.44, "work_of_separation_J_per_m2": 2.66, "shortest_distance_across_A": 1.97, "interface_dipole_eV": 1.68}, "standard_errors": {}, "definitions": {"electron_barrier_eV": "The substrate's conduction edge less the Fermi level.", "hole_barrier_eV": "The Fermi level less the substrate's valence edge.", "work_of_separation_J_per_m2": "The energy to part the interface into two relaxed slabs, with the film still strained.", "shortest_distance_across_A": "The shortest distance between an atom of the substrate and one of the film.", "interface_dipole_eV": "How far joining raises the film's levels against the substrate's, from where a common vacuum level puts them."}, "search": ["the learned potential PET-MAD, with D3's dispersion, relaxed 32 placings, and has a work of separation of 2.44 J/m² for this one", "BaSrTi₂O₆ ends, before relaxing and in one cell of its face, in O₂, BaSrTi₂O₂ at 1.4 Å, O₄ at 2.8 Å (the cut goes through a plane of O₄, and leaves it partly filled, with O₂)", "IrO₂ ends, before relaxing and in one cell of its face, in O, Ir at 0.9 Å, O at 1.7 Å, O at 2.2 Å", "BaSrTi₂O₆'s indices are on its ordered cell's axes, and its (100) is the (110) face of its parent perovskite"], "other_endings": [], "bonding": "shortest distance across 1.97 Å (O–Ti, the film's atom first); contacts within 1.17 times their covalent radii and 0.7 Å of both atoms' shortest: O–Ti 4.5 per nm² at 1.97–2.12 Å, Ir–O 6.8 per nm² at 1.97–2.17 Å, O–Ba 2.3 per nm² at 2.35 Å, O–Sr 2.3 per nm² at 2.69 Å", "structure": {"cell_A": [[5.577, 0.0, 0.0], [0.0, 7.928, 0.0], [0.0, 0.0, 46.08]], "symbols": "O O Ba Sr Ti Ti O O O O O O Ba Sr Ti Ti O O O O O O Ba Sr Ti Ti O O O O O O Ba Sr Ti Ti O O O O O O Ba Sr Ti Ti O O O O O O Ba Sr Ti Ti O O O O O O Ba Sr Ti Ti O O O O O Ir O O Ir O O Ir O O Ir O O Ir O O Ir O O Ir O O Ir O O Ir O O Ir O O Ir O O Ir O O Ir O O Ir O O Ir O O Ir O O Ir O O Ir O", "substrate_atoms": 70, "positions_from_the_learned_potential_A": [[1.21, 2.05, 6.84], [4.34, 5.78, 6.84], [5.57, 7.88, 7.77], [5.55, 3.92, 8.01], [3.04, 5.9, 8.01], [2.51, 1.96, 8.0], [2.77, 7.87, 7.89], [2.8, 3.89, 8.0], [4.06, 5.95, 9.5], [1.21, 5.86, 9.2], [1.5, 1.87, 9.49], [4.34, 1.91, 9.22], [2.77, 3.93, 10.77], [2.8, 7.92, 10.76], [5.52, 1.98, 10.73], [0.05, 5.98, 10.72], [5.57, 3.87, 10.72], [0.02, 7.84, 10.74], [1.4, 1.91, 12.13], [4.18, 1.91, 12.13], [4.19, 5.87, 12.14], [1.39, 5.87, 12.14], [0.0, 7.89, 13.53], [0.0, 3.95, 13.53], [2.79, 5.95, 13.53], [2.79, 1.98, 13.53], [2.79, 7.84, 13.53], [2.79, 3.88, 13.53], [4.19, 5.87, 14.92], [1.39, 5.87, 14.92], [1.4, 1.91, 14.93], [4.18, 1.91, 14.93], [2.79, 3.93, 16.32], [2.79, 7.92, 16.32], [0.0, 1.98, 16.32], [0.0, 5.95, 16.32], [0.0, 3.88, 16.32], [0.0, 7.84, 16.32], [1.4, 1.91, 17.71], [4.18, 1.91, 17.71], [4.19, 5.87, 17.71], [1.39, 5.87, 17.71], [0.0, 7.89, 19.11], [0.0, 3.95, 19.11], [2.79, 5.95, 19.11], [2.79, 1.98, 19.11], [2.79, 7.84, 19.11], [2.79, 3.88, 19.11], [4.21, 5.86, 20.51], [1.42, 5.86, 20.49], [1.43, 1.91, 20.54], [4.22, 1.95, 20.47], [2.78, 3.97, 21.86], [2.74, 7.87, 21.85], [5.55, 1.96, 21.88], [5.54, 5.98, 21.96], [0.02, 3.86, 21.97], [0.01, 7.85, 21.82], [1.35, 1.78, 23.39], [4.08, 1.77, 23.19], [4.26, 5.94, 23.36], [1.48, 6.04, 23.32], [5.46, 7.92, 24.6], [5.53, 3.92, 24.54], [2.57, 5.83, 24.98], [2.81, 2.13, 24.69], [2.65, 7.66, 25.55], [2.7, 3.88, 24.43], [1.15, 5.42, 25.96], [4.42, 2.2, 25.76], [5.03, 2.15, 39.24], [0.83, 3.15, 38.27], [0.64, 1.3, 37.45], [5.24, 3.98, 37.0], [3.65, 3.13, 36.11], [2.03, 2.29, 35.26], [4.81, 2.3, 34.77], [0.86, 3.13, 33.92], [0.65, 1.29, 33.11], [5.3, 3.93, 32.56], [3.66, 3.12, 31.74], [2.01, 2.31, 30.92], [4.8, 2.31, 30.37], [0.86, 3.12, 29.54], [0.72, 1.29, 28.79], [5.3, 3.89, 28.12], [3.61, 3.12, 27.32], [1.93, 2.24, 26.44], [1.31, 4.79, 39.24], [2.69, 5.79, 38.27], [2.5, 3.94, 37.45], [1.53, 6.62, 37.0], [5.51, 5.77, 36.11], [3.89, 4.94, 35.26], [1.09, 4.94, 34.77], [2.72, 5.77, 33.92], [2.51, 3.94, 33.11], [1.58, 6.57, 32.56], [5.51, 5.76, 31.75], [3.87, 4.93, 30.94], [1.06, 4.94, 30.38], [2.72, 5.75, 29.6], [2.5, 3.95, 28.73], [1.59, 6.59, 28.28], [5.51, 5.81, 27.45], [3.93, 5.01, 26.4], [3.17, 7.44, 39.24], [4.55, 0.51, 38.27], [4.36, 6.58, 37.45], [3.39, 1.33, 37.0], [1.79, 0.48, 36.11], [0.17, 7.58, 35.26], [2.95, 7.58, 34.77], [4.58, 0.48, 33.92], [4.37, 6.58, 33.11], [3.44, 1.29, 32.56], [1.79, 0.48, 31.74], [0.15, 7.59, 30.92], [2.95, 7.6, 30.4], [4.58, 0.49, 29.55], [4.34, 6.54, 28.8], [3.45, 1.3, 28.15], [1.79, 0.45, 27.38], [0.03, 7.67, 26.94]], "relaxed_positions_A": [[1.21, 2.05, 6.84], [4.34, 5.78, 6.84], [5.57, 7.88, 7.77], [5.55, 3.92, 8.01], [3.04, 5.9, 8.01], [2.51, 1.96, 8.0], [2.77, 7.87, 7.89], [2.8, 3.89, 8.0], [4.06, 5.95, 9.5], [1.21, 5.86, 9.2], [1.5, 1.87, 9.49], [4.34, 1.91, 9.22], [2.77, 3.93, 10.77], [2.8, 7.92, 10.76], [5.52, 1.98, 10.73], [0.05, 5.98, 10.72], [5.57, 3.87, 10.72], [0.02, 7.84, 10.74], [1.4, 1.91, 12.13], [4.18, 1.91, 12.13], [4.19, 5.87, 12.14], [1.39, 5.87, 12.14], [0.0, 7.89, 13.53], [0.0, 3.95, 13.53], [2.79, 5.95, 13.53], [2.79, 1.98, 13.53], [2.79, 7.84, 13.53], [2.79, 3.88, 13.53], [4.19, 5.87, 14.92], [1.39, 5.87, 14.92], [1.4, 1.91, 14.93], [4.18, 1.91, 14.93], [2.79, 3.93, 16.32], [2.79, 7.92, 16.32], [0.0, 1.98, 16.32], [0.0, 5.95, 16.32], [0.0, 3.88, 16.32], [0.0, 7.84, 16.32], [1.4, 1.91, 17.71], [4.18, 1.91, 17.71], [4.19, 5.87, 17.71], [1.39, 5.87, 17.71], [0.0, 7.89, 19.11], [0.0, 3.95, 19.11], [2.79, 5.95, 19.11], [2.79, 1.98, 19.11], [2.79, 7.84, 19.11], [2.79, 3.88, 19.11], [4.2, 5.86, 20.52], [1.41, 5.86, 20.49], [1.42, 1.91, 20.54], [4.22, 1.94, 20.46], [2.78, 3.97, 21.86], [2.74, 7.87, 21.84], [5.56, 1.96, 21.88], [5.54, 5.97, 21.96], [0.02, 3.85, 21.96], [-0.0, 7.84, 21.82], [1.34, 1.78, 23.38], [4.08, 1.77, 23.19], [4.26, 5.93, 23.37], [1.48, 6.04, 23.32], [5.46, 7.91, 24.6], [5.54, 3.91, 24.53], [2.59, 5.82, 24.97], [2.82, 2.12, 24.68], [2.66, 7.66, 25.53], [2.7, 3.87, 24.43], [1.16, 5.39, 25.97], [4.41, 2.21, 25.76], [5.02, 2.18, 39.22], [0.82, 3.17, 38.25], [0.63, 1.32, 37.43], [5.23, 4.0, 36.98], [3.64, 3.15, 36.09], [2.02, 2.32, 35.24], [4.8, 2.32, 34.75], [0.85, 3.15, 33.9], [0.64, 1.32, 33.09], [5.29, 3.96, 32.54], [3.65, 3.14, 31.73], [2.01, 2.33, 30.9], [4.8, 2.32, 30.35], [0.86, 3.14, 29.53], [0.7, 1.3, 28.78], [5.3, 3.92, 28.13], [3.62, 3.13, 27.33], [1.94, 2.25, 26.43], [1.3, 4.82, 39.22], [2.68, 5.81, 38.25], [2.49, 3.97, 37.43], [1.52, 6.64, 36.98], [5.5, 5.79, 36.09], [3.88, 4.96, 35.24], [1.08, 4.96, 34.75], [2.71, 5.79, 33.9], [2.5, 3.96, 33.09], [1.57, 6.6, 32.54], [5.5, 5.78, 31.73], [3.87, 4.95, 30.92], [1.07, 4.95, 30.37], [2.72, 5.77, 29.59], [2.51, 3.98, 28.73], [1.59, 6.6, 28.28], [5.52, 5.82, 27.45], [3.94, 5.02, 26.39], [3.16, 7.46, 39.22], [4.54, 0.53, 38.25], [4.35, 6.61, 37.43], [3.38, 1.36, 36.98], [1.78, 0.51, 36.09], [0.16, 7.6, 35.24], [2.94, 7.61, 34.75], [4.57, 0.51, 33.9], [4.36, 6.6, 33.09], [3.43, 1.31, 32.54], [1.78, 0.5, 31.73], [0.14, 7.61, 30.91], [2.95, 7.61, 30.39], [4.58, 0.5, 29.54], [4.34, 6.57, 28.79], [3.45, 1.31, 28.15], [1.8, 0.46, 27.38], [0.04, 7.68, 26.93]], "largest_force_eV_per_A": 0.018}, "notes_on_the_results": {"warnings": ["BaSrTi₂O₆'s bare levels, and so the dipole, are those of its partly filled plane, and may be far from a real surface's. So may the line-up, where the crystals hardly bond.", "The crystals have begun to react or mix, and the values include that. These atoms have lost at least half of their shortest bonds to their own crystal, and are bonded to the other: 1 O of BaSrTi₂O₆ (from Ti to Ir)."]}, "run_times": ["structure search with the learned potential PET-MAD and D3 (124 atoms): 264 s on 16 vCPUs (Intel Xeon).", "r²SCAN+rVV10 potentials and edges of a bulk crystal in our DFT code (10 atoms): 10 s on 16 vCPUs (AMD EPYC).", "HSE06 band edges of a bulk crystal in our DFT code (10 atoms): 11 s on 16 vCPUs (AMD EPYC).", "r²SCAN+rVV10 relaxation of a slab in our DFT code, 3 runs (54 to 124 atoms): 54 to 256 s each on 16 vCPUs (AMD EPYC).", "r²SCAN+rVV10 single point of a slab in our DFT code, 3 runs (54 to 124 atoms): 80 to 308 s each on 16 vCPUs (AMD EPYC, Intel Xeon)."]}